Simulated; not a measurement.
{"series": "Ag at the Σ3 (112)[1-10] symmetric tilt boundary of bcc metals", "what_changes": "the host", "about": "These values are gathered from the members' own records, and the series may have further members that aren't given here. A pair of members is compared in the methods that have both. The methods disagree on it if two put it in opposite orders, each by more than any stated margin, and it's otherwise too close to tell if one is within that margin. Signs are counted likewise. A percentage is null where the mean size is within the margin. Agreement between methods doesn't show that they're right.", "quantities": [{"quantity": "segregation energy, in eV: the guest's lowest form at the boundary less its lowest in the bulk, so negative where it's bound", "methods_and_checks": ["r²SCAN relaxations, from a learned potential's search, with the other methods as single points on those structures, scaled to their own lattices. They're at 0 K, with one guest in a small periodic cell. In our tests on 14 cases in metals, twice the area moved the lowest segregation energy by 0.04 eV on average (6% of the mean size, and at most 0.20 eV), and the change in the work of separation by 0.05 eV on average (5% of the mean size, and at most 0.39 eV). Harder searches on other potentials found a form over 0.05 eV lower, in the bulk or at the boundary, in none of 40 random cases, and on the faces in 1 of 40. This sort missed its lab check, of segregation energies in metals. Differences between guests' enthalpies in one metal were off by 0.43 eV, or 139% of their measured size. The median of three of our higher-energy boundaries stood for a polycrystal. Ours is the lowest site's energy at 0 K, while a measurement is made hot, and averages over many sites."], "members": [{"member": "Mo", "r²SCAN": -0.39, "PBEsol": -0.37, "RPBE": -0.36}, {"member": "W", "r²SCAN": -0.55, "PBEsol": -0.48, "RPBE": -0.47}], "agreement": {"margin": 0.05, "all methods": {"on_each_member's_sign": {"agree": 2, "disagree": 0}, "on_each_pair's_order": {"agree": 1, "disagree": 0}}, "PBEsol against r²SCAN": {"on_each_member's_sign": {"agree": 2, "disagree": 0}, "on_each_pair's_order": {"agree": 1, "disagree": 0}, "mean_difference": 0.045, "mean_absolute_difference_as_percent_of_the_mean_size": 9.6, "mean_absolute_difference_in_changes_between_members_as_percent_of_their_mean_size": 31.3}, "RPBE against r²SCAN": {"on_each_member's_sign": {"agree": 2, "disagree": 0}, "on_each_pair's_order": {"agree": 1, "disagree": 0}, "mean_difference": 0.055, "mean_absolute_difference_as_percent_of_the_mean_size": 11.7, "mean_absolute_difference_in_changes_between_members_as_percent_of_their_mean_size": 31.3}}}, {"quantity": "change in the ideal work of separation, in eV for each guest, when the boundary is parted into two free faces, with the guest in its lowest form on or just under either face", "methods_and_checks": ["r²SCAN relaxations, from a learned potential's search, with the other methods as single points on those structures, scaled to their own lattices. They're at 0 K, with one guest in a small periodic cell. In our tests on 14 cases in metals, twice the area moved the lowest segregation energy by 0.04 eV on average (6% of the mean size, and at most 0.20 eV), and the change in the work of separation by 0.05 eV on average (5% of the mean size, and at most 0.39 eV). Harder searches on other potentials found a form over 0.05 eV lower, in the bulk or at the boundary, in none of 40 random cases, and on the faces in 1 of 40. This sort passed its lab check, of the sign of a guest's effect on cohesion in metals. Most of those measurements are loose, and the size of the change is unchecked."], "members": [{"member": "Mo", "r²SCAN": -1.84, "PBEsol": -1.72, "RPBE": -1.98}, {"member": "W", "r²SCAN": -2.36, "PBEsol": -2.2, "RPBE": -2.47}], "agreement": {"margin": 0.05, "all methods": {"on_each_member's_sign": {"agree": 2, "disagree": 0}, "on_each_pair's_order": {"agree": 1, "disagree": 0}}, "PBEsol against r²SCAN": {"on_each_member's_sign": {"agree": 2, "disagree": 0}, "on_each_pair's_order": {"agree": 1, "disagree": 0}, "mean_difference": 0.14, "mean_absolute_difference_as_percent_of_the_mean_size": 6.7, "mean_absolute_difference_in_changes_between_members_as_percent_of_their_mean_size": 7.7}, "RPBE against r²SCAN": {"on_each_member's_sign": {"agree": 2, "disagree": 0}, "on_each_pair's_order": {"agree": 1, "disagree": 0}, "mean_difference": -0.125, "mean_absolute_difference_as_percent_of_the_mean_size": 6.0, "mean_absolute_difference_in_changes_between_members_as_percent_of_their_mean_size": 5.8}}}]}